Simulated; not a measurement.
{"formula": "Sc3Ir4Ga", "space_group": "R-3m", "property": "Bader charges", "method": {"name": "r²SCAN, with Bader's analysis of the density", "program": "our DFT code", "known_error": "In our tests on over 100 crystals, our DFT code's and VASP's mean charges of an element differed by 0.01 e in the median, and by about 0.3 e at most, in perchlorates, where our DFT code's match a calculation with all the electrons."}, "notes": ["Sites are numbered by element in the order of the structure's list, and are given only where an element's atoms differ by 0.05 e or more.", "A Bader charge is not an oxidation state: in a salt it's usually smaller, and in an alloy it also counts how the atoms share the space.", "Our own script averages the atoms' charges, and gives any maximum of the density on a bond between two like atoms of a non-metal or metalloid to those atoms.", "Electrons between the atoms, as in an electride, count as an atom's unless the density has a maximum there.", "The values leave out spin–orbit coupling."], "caution": "The crystal's structure or ground state is in some doubt; see the notes after the results.", "structure": {"cell": {"a": 4.465, "c": 21.935}, "sites": [["Sc", "3a", 0, 0, 0], ["Sc", "6c", 0, 0, 0.2471], ["Ir", "6c", 0, 0, 0.1252], ["Ir", "6c", 0, 0, 0.376], ["Ga", "3b", 0, 0, 0.5]], "relaxed_in": "r²SCAN", "starting_structure": "a guess, made by putting other elements into another crystal's structure, and relaxing or resizing it with learned potentials"}, "values": {"mean_charges_e": {"Sc": 1.63, "Ir": -1.37, "Ga": 0.62}, "charges_of_unlike_sites_e": {"Ir1": -1.3, "Ir2": -1.45}, "mean_basin_volumes_Å3": {"Sc": 9.1, "Ir": 21.8, "Ga": 11.8}}, "ground_state": {"method": "r²SCAN", "program": "our DFT code", "energy_above_hull_meV_per_atom": 15, "magnetic_order": "none"}, "notes_on_the_results": {"notes": ["The remaining notes are on the crystal's structure and ground state.", "The ground state's bands, in r²SCAN, touch or overlap only slightly, and that functional can close a real gap."]}, "run_times": {"this_property": ["Our DFT code, r²SCAN single point with Bader charges (8 atoms, 864 k-points): 27 s on 4 vCPUs (Intel Xeon)."]}}